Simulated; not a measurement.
{"material": "I4/mcm V₅Si₃(100) on P4/nmm BaZrN₂(001)", "family": "metals on semiconductors and insulators", "design": {"substrate": "BaZrN2", "film": "V5Si3", "fit": 1}, "method": "One abrupt interface between two stoichiometric slabs in vacuum, at 0 K, with the film strained to the substrate. Indices are on the axes of each space group's standard setting. Each crystal was relaxed beforehand in r²SCAN+rVV10 in VASP. The learned potential PET-MAD ranked its faces and endings, and with D3 chose the arrangement, and but for magnetic metals and some other magnets set the film's thinning and inner displacements and each slab's far face, which DFT holds as they are. r²SCAN+rVV10 in our DFT code (PAW, 480 eV, dipole correction) relaxed up to 6 Å on each side of the interface, and the same atoms of each slab alone, for up to three pairs of endings. The values are those of the pair with the highest work of separation less the cost of its two cuts, which is the potential's less what the bare slabs gain in DFT. Band edges are those of the unstrained bulk crystals in HSE06, plus any spin–orbit shift from r²SCAN in VASP, lined up by the atoms' potentials in each slab's middle, and followed to the interface along any field there.", "check_against_measurements": {"summary": "The barriers were compared with published measurements on 249 pairs, whatever face was measured and with a pair's two barriers related by its measured gap, and were 0.45 eV off for electrons and 0.53 for holes (root mean square), with the largest misses on wide gaps. Their differences between two substrates under one metal beat predicting none, though for electrons only narrowly without the gaps of over 5 eV, but those between two metals on one substrate didn't: they were 0.44 eV off against 0.38, though 70% of those measured at 0.2 eV or more had the right sign. The works were compared with those of 62 pairs, mostly from liquid drops on ceramics or glass and then raised by 28% (the median by which the solid metals' calculated surface energies exceed their liquids' measured surface tensions), and were 0.76 J/m² too high on average, most of all on nitrides, SiC and diamond, and their differences were worse than predicting none (1.04 against 0.54 J/m²). The dipole is unchecked. Where two metals' barriers were calculated to differ by 0.65 eV or more, the measured difference was typically a third of that, so a ranking of metals is the calculation's, and may not hold in real contacts. The 25 electron barriers that were calculated at 0.6 eV or less, with 1.5 eV or more for holes, were 0.5 eV too low on average. About a fifth of the library was added after this comparison: most of its magnets, ordered alloys and semimetals, every crystal of over 24 atoms, and those with Pr, Nd or a noble gas. Eleven electron barriers with those metals, seven of them Cr's, were then 0.77 eV off, or 0.43 without Cr on BN, which was 2.2 eV too low. Three more were stopped unfinished.", "properties": {"electron barrier": {"bar": "missed, with an error in a change of substrate of 0.63 eV, against a bar of 0.40 and 1.31 for predicting no change", "least_change_taken_as_resolved": "0.65 eV"}, "hole barrier": {"bar": "missed, with an error in a change of substrate of 0.80 eV, against a bar of 0.40 and 1.71 for predicting no change", "least_change_taken_as_resolved": "0.8 eV"}}, "failed": {"a barrier's change between two metals on one substrate": "an error of 0.44 eV, against a bar of 0.40 and 0.38 for predicting no change", "work of separation": "an error in a change of 1.04 J/m², against a bar of 0.45 and 0.54 for predicting no change"}}, "known_limit": "Against measurements of liquid metals on crystals with a gap, this method's works of separation did worse than predicting no change. They are those of ideal, clean faces, and can be many times the measured ones, above all on diamond, SiC and nitrides.", "warnings": ["Nothing tests how far the two crystals would react in time, or whether this interface could be grown. Other faces, endings or oxygen contents can give very different values."], "caution": "Some of these results are doubtful; see the notes after them.", "substrate": {"formula": "BaZrN2", "space_group": "P4/nmm", "lattice_lengths_A": [4.163, 4.163, 8.362], "face": "(001)", "cells_in_the_ending": 1, "outer_planes_before_relaxing": "BaN, Zr at 2.2 Å, N₂ at 2.9 Å", "on_the_relaxed_bare_face": "each element's outermost atom lies at a depth of 0.0 Å for Ba, 0.3 Å for N and 2.2 Å for Zr", "hse06_gap_eV": 1.98, "r2scan_rvv10_gap_without_spin_orbit_coupling_eV": 1.43, "spin_orbit_coupling_included": true, "bare_ionisation_energy_eV": 2.72, "bare_electron_affinity_eV": 0.73}, "film": {"formula": "V5Si3", "space_group": "I4/mcm", "lattice_lengths_A": [9.34, 9.34, 4.69], "face": "(100)", "cells_in_the_ending": 1, "outer_planes_before_relaxing": "V₂, Si₂ at 1.0 Å, V₂ at 1.9 Å, V₂Si₂ at 2.6 Å", "on_the_relaxed_bare_face": "each element's outermost atom lies at a depth of 0.0 Å for V and 0.7 Å for Si", "note": "The lattice lengths are the unstrained crystal's, and the bare levels the strained film's.", "bare_work_function_eV": 3.62}, "fit": "2 cells of V₅Si₃(100) on 5 of BaZrN₂(001), with [001] along [120], in 86.6 Å² and 216 atoms; the film is strained by −0.3% and −0.8% in the plane and +0.4% along its normal", "values": {"electron_barrier_eV": 0.13, "hole_barrier_eV": 1.86, "work_of_separation_J_per_m2": 1.85, "shortest_distance_across_A": 1.9, "interface_dipole_eV": 2.76}, "standard_errors": {"electron_barrier_eV": 0.2, "hole_barrier_eV": 0.2, "interface_dipole_eV": 0.2}, "definitions": {"electron_barrier_eV": "The substrate's conduction edge less the Fermi level.", "hole_barrier_eV": "The Fermi level less the substrate's valence edge.", "work_of_separation_J_per_m2": "The energy to part the interface into two relaxed slabs, with the film still strained.", "shortest_distance_across_A": "The shortest distance between an atom of the substrate and one of the film.", "interface_dipole_eV": "How far joining raises the film's levels against the substrate's, from where a common vacuum level puts them.", "standard_errors": "Rough allowances for tied endings, a field in a slab, charge in r²SCAN's bands or a semimetal's gap on the k-mesh. They aren't statistical, and leave out the method's own error."}, "search": ["the learned potential PET-MAD, with D3's dispersion, relaxed 30 placings of 3 pairs of endings, and has a work of separation of 1.90 J/m² for this one", "BaZrN₂ ends, before relaxing and in one cell of its face, in BaN, Zr at 2.2 Å, N₂ at 2.9 Å", "V₅Si₃ ends, before relaxing and in one cell of its face, in V₂, Si₂ at 1.0 Å, V₂ at 1.9 Å, V₂Si₂ at 2.6 Å"], "other_endings": ["in the same DFT with V₅Si₃ ending in V₂, V₂ at 0.5 Å, Si₂ at 1.0 Å, V₂ at 1.9 Å, which ranks 0.25 J/m² behind: electron barrier −0.06 eV, hole barrier 2.04 eV, dipole +3.10 eV and work of separation 1.74 J/m², with a bare work function of 3.78 eV for V₅Si₃ and V–N nearest across (its joined cell's furthest atom, of V, moved 0.93 Å; less sure, for charge in r²SCAN's own bands and a negative barrier)", "in the same DFT with V₅Si₃ ending in Si₂, V₂ at 0.9 Å, V₂Si₂ at 1.6 Å, V₂ at 2.2 Å, which ranks 0.76 J/m² behind: electron barrier 0.74 eV, hole barrier 1.24 eV, dipole +3.43 eV and work of separation 1.26 J/m², with a bare work function of 4.91 eV for V₅Si₃ and Si–N nearest across (its joined cell's furthest atom, of Si, moved 0.37 Å)"], "bonding": "shortest distance across 1.90 Å (V–N, the film's atom first); contacts within 1.17 times their covalent radii and 0.7 Å of both atoms' shortest: V–N 4.6 per nm² at 1.90–2.23 Å, Si–Ba 5.8 per nm² at 3.05–3.32 Å, V–Ba 2.3 per nm² at 3.74 Å", "structure": {"cell_A": [[4.163, 8.325, 0.0], [-8.325, 4.163, 0.0], [0.0, 0.0, 51.84]], "symbols": "Ba N Zr N N Zr N Ba Ba N Zr N N Zr N Ba Ba N Zr N N Zr N Ba Ba N Zr N N Zr N Ba Ba N Zr N N Zr N Ba Ba N Zr N N Zr N Ba Ba N Zr N N Zr N Ba Ba N Zr N N Zr N Ba Ba N Zr N N Zr N Ba Ba N Zr N N Zr N Ba Ba N Zr N N Zr N Ba Ba N Zr N N Zr N Ba Ba N Zr N N Zr N Ba Ba N Zr N N Zr N Ba Ba N Zr N N Zr N Ba V V Si Si V V V V Si Si V V Si Si V V V V Si Si V V V V Si Si V V Si Si V V V V Si Si V V V V Si Si V V Si Si V V V V Si Si V V V V Si Si V V Si Si V V V V Si Si V V V V Si Si V V Si Si V V V V Si Si V V V V Si Si V V Si Si V V", "substrate_atoms": 120, "positions_from_the_learned_potential_A": [[-4.16, 6.24, 6.65], [-2.09, 4.16, 6.99], [-2.08, 4.16, 8.97], [-4.16, 4.16, 9.7], [-2.08, 6.24, 9.71], [-4.16, 6.24, 10.43], [-4.16, 6.24, 12.42], [-2.08, 4.16, 12.6], [-4.16, 6.24, 15.14], [-2.08, 4.16, 15.33], [-2.08, 4.16, 17.32], [-4.16, 4.16, 18.05], [-2.08, 6.24, 18.05], [-4.16, 6.24, 18.79], [-4.16, 6.24, 20.78], [-2.08, 4.16, 20.96], [-4.16, 6.24, 23.51], [-2.08, 4.16, 23.69], [-2.08, 4.16, 25.68], [-4.16, 4.12, 26.41], [-2.04, 6.22, 26.49], [-4.24, 6.26, 27.04], [-4.29, 6.28, 28.95], [-2.42, 4.27, 28.98], [-4.16, 10.4, 6.65], [-2.09, 8.32, 6.99], [-2.08, 8.32, 8.97], [-4.16, 8.32, 9.7], [-2.08, 10.4, 9.71], [-4.16, 10.41, 10.43], [-4.16, 10.41, 12.42], [-2.08, 8.33, 12.6], [-4.16, 10.41, 15.14], [-2.08, 8.33, 15.33], [-2.08, 8.33, 17.32], [-4.16, 8.33, 18.05], [-2.08, 10.41, 18.05], [-4.16, 10.41, 18.79], [-4.16, 10.41, 20.78], [-2.08, 8.33, 20.96], [-4.16, 10.41, 23.51], [-2.08, 8.33, 23.69], [-2.06, 8.29, 25.67], [-4.16, 8.33, 26.28], [-2.01, 10.37, 26.3], [-4.08, 10.39, 27.04], [-3.99, 10.4, 28.95], [-2.36, 8.4, 29.53], [0.01, 2.08, 6.65], [-6.25, 4.16, 6.99], [-6.24, 4.16, 8.97], [-4.16, 12.48, 9.7], [-6.24, 6.24, 9.71], [-0.0, 2.08, 10.43], [-0.0, 2.08, 12.42], [-6.24, 4.16, 12.6], [-0.0, 2.08, 15.14], [-6.24, 4.16, 15.33], [-6.24, 4.16, 17.32], [0.0, 0.0, 18.05], [-6.24, 6.24, 18.05], [-0.0, 2.08, 18.79], [-0.0, 2.08, 20.78], [-6.24, 4.16, 20.96], [-0.0, 2.08, 23.51], [-6.24, 4.16, 23.69], [-6.24, 4.17, 25.67], [-0.0, 0.05, 26.4], [-6.31, 6.28, 26.31], [0.04, 2.14, 27.2], [-0.09, 2.23, 29.29], [-6.27, 4.12, 30.15], [0.01, 6.24, 6.65], [2.08, 4.16, 6.99], [-6.24, 8.32, 8.97], [0.0, 4.16, 9.7], [2.08, 6.24, 9.71], [-0.0, 6.24, 10.43], [0.0, 6.24, 12.42], [2.08, 4.16, 12.6], [0.0, 6.24, 15.14], [2.08, 4.16, 15.33], [2.08, 4.16, 17.32], [-0.0, 4.16, 18.05], [2.08, 6.24, 18.05], [0.0, 6.24, 18.79], [0.0, 6.24, 20.78], [2.08, 4.16, 20.96], [0.0, 6.24, 23.51], [2.08, 4.16, 23.69], [2.06, 4.2, 25.67], [-0.01, 4.19, 26.5], [2.05, 6.27, 26.48], [0.01, 6.25, 27.29], [0.04, 6.27, 29.44], [-6.01, 8.2, 29.56], [-4.16, 2.08, 6.65], [2.08, 8.32, 6.99], [2.08, 8.32, 8.97], [0.0, 8.32, 9.7], [-2.08, 2.08, 9.71], [-0.0, 10.41, 10.43], [-4.16, 2.08, 12.42], [2.08, 8.33, 12.6], [-4.16, 2.08, 15.14], [2.08, 8.33, 15.33], [2.08, 8.33, 17.32], [-0.0, 8.33, 18.05], [-2.08, 2.08, 18.05], [-4.16, 2.08, 18.79], [-4.16, 2.08, 20.78], [2.08, 8.33, 20.96], [-4.16, 2.08, 23.51], [2.08, 8.33, 23.69], [2.09, 8.33, 25.68], [0.02, 8.3, 26.5], [-2.08, 2.08, 26.51], [-0.04, 10.35, 27.19], [0.06, 10.26, 29.28], [2.43, 8.22, 28.96], [-2.25, 3.42, 45.19], [2.17, 9.01, 45.19], [0.01, 10.09, 44.52], [-0.1, 2.34, 44.52], [3.72, 8.24, 43.6], [-3.81, 4.19, 43.6], [-2.13, 2.05, 42.93], [0.99, 8.29, 42.93], [-6.29, 4.13, 43.12], [-3.16, 10.38, 43.12], [-0.8, 10.5, 42.2], [0.72, 1.94, 42.2], [2.89, 8.65, 41.35], [-2.98, 3.78, 41.35], [-3.25, 11.72, 40.91], [-5.17, 4.87, 40.91], [-0.97, 2.78, 40.34], [0.88, 9.65, 40.34], [-7.14, 5.86, 39.81], [-1.28, 10.73, 39.81], [-3.48, 4.03, 38.96], [3.39, 8.4, 38.96], [-3.17, 10.38, 38.26], [-6.29, 4.13, 38.26], [1.0, 8.29, 38.26], [-2.13, 2.05, 38.26], [0.27, 2.15, 37.56], [-0.36, 10.27, 37.56], [-4.4, 4.48, 36.71], [-4.02, 12.1, 36.7], [-2.23, 3.41, 36.18], [2.14, 9.02, 36.18], [-2.06, 11.1, 35.6], [-6.36, 5.49, 35.61], [0.14, 10.04, 35.17], [-0.23, 2.38, 35.18], [3.82, 8.16, 34.3], [-3.91, 4.27, 34.31], [-2.13, 2.05, 33.62], [1.0, 8.3, 33.65], [-6.29, 4.13, 33.46], [-3.16, 10.38, 33.35], [-0.68, 10.48, 32.94], [2.68, 6.14, 32.9], [2.86, 8.62, 32.01], [-0.96, 8.04, 32.18], [0.85, 6.88, 31.1], [0.66, 9.84, 31.01], [-0.17, 7.59, 45.19], [0.08, 4.85, 45.19], [-2.07, 5.93, 44.52], [1.98, 6.5, 44.52], [1.64, 4.07, 43.6], [-1.73, 8.36, 43.6], [-0.05, 6.21, 42.93], [-1.09, 4.13, 42.93], [-4.21, 8.3, 43.12], [-5.25, 6.21, 43.12], [-2.88, 6.33, 42.2], [2.8, 6.1, 42.2], [0.81, 4.49, 41.35], [-0.9, 7.94, 41.35], [-5.33, 7.56, 40.91], [-3.09, 9.04, 40.91], [1.11, 6.94, 40.34], [-1.2, 5.49, 40.34], [-5.06, 10.02, 39.81], [-3.36, 6.57, 39.81], [-1.4, 8.19, 38.96], [1.31, 4.24, 38.96], [-5.25, 6.21, 38.26], [-4.21, 8.3, 38.26], [-1.09, 4.13, 38.26], [-0.05, 6.21, 38.26], [2.35, 6.32, 37.56], [-2.44, 6.11, 37.56], [-2.33, 8.65, 36.73], [-6.09, 7.94, 36.73], [-0.16, 7.57, 36.19], [0.07, 4.86, 36.19], [-4.14, 6.97, 35.57], [-4.28, 9.63, 35.57], [-1.96, 5.86, 35.18], [1.87, 6.57, 35.17], [1.79, 4.01, 34.37], [-1.88, 8.43, 34.37], [-0.05, 6.22, 33.65], [-1.08, 4.13, 33.66], [-4.21, 8.3, 33.32], [-5.26, 6.21, 33.35], [-2.77, 6.29, 32.92], [0.6, 1.95, 32.94], [0.88, 4.41, 32.18], [-2.95, 3.81, 32.03], [-0.72, 2.61, 31.02], [-1.03, 5.54, 31.24]], "relaxed_positions_A": [[-4.16, 6.24, 6.65], [-2.09, 4.16, 6.99], [-2.08, 4.16, 8.97], [-4.16, 4.16, 9.7], [-2.08, 6.24, 9.71], [-4.16, 6.24, 10.43], [-4.16, 6.24, 12.42], [-2.08, 4.16, 12.6], [-4.16, 6.24, 15.14], [-2.08, 4.16, 15.33], [-2.08, 4.16, 17.32], [-4.16, 4.16, 18.05], [-2.08, 6.24, 18.05], [-4.16, 6.24, 18.79], [-4.16, 6.24, 20.78], [-2.08, 4.16, 20.96], [-4.16, 6.24, 23.51], [-2.08, 4.16, 23.69], [-2.09, 4.15, 25.68], [-4.16, 4.11, 26.4], [-2.05, 6.22, 26.45], [-4.24, 6.25, 27.04], [-4.28, 6.27, 28.96], [-2.46, 4.28, 29.01], [-4.16, 10.4, 6.65], [-2.09, 8.32, 6.99], [-2.08, 8.32, 8.97], [-4.16, 8.32, 9.7], [-2.08, 10.4, 9.71], [-4.16, 10.41, 10.43], [-4.16, 10.41, 12.42], [-2.08, 8.33, 12.6], [-4.16, 10.41, 15.14], [-2.08, 8.33, 15.33], [-2.08, 8.33, 17.32], [-4.16, 8.33, 18.05], [-2.08, 10.41, 18.05], [-4.16, 10.41, 18.79], [-4.16, 10.41, 20.78], [-2.08, 8.33, 20.96], [-4.16, 10.41, 23.51], [-2.08, 8.33, 23.69], [-2.07, 8.29, 25.67], [-4.17, 8.32, 26.28], [-2.03, 10.38, 26.32], [-4.1, 10.4, 27.04], [-4.05, 10.39, 28.96], [-2.33, 8.42, 29.5], [0.01, 2.08, 6.65], [-6.25, 4.16, 6.99], [-6.24, 4.16, 8.97], [-4.16, 12.48, 9.7], [-6.24, 6.24, 9.71], [0.0, 2.08, 10.43], [0.0, 2.08, 12.42], [-6.24, 4.16, 12.6], [0.0, 2.08, 15.14], [-6.24, 4.16, 15.33], [-6.24, 4.16, 17.32], [0.0, 0.0, 18.05], [-6.24, 6.24, 18.05], [0.0, 2.08, 18.79], [0.0, 2.08, 20.78], [-6.24, 4.16, 20.96], [0.0, 2.08, 23.51], [-6.24, 4.16, 23.69], [-6.25, 4.16, 25.68], [-0.01, 0.04, 26.4], [-6.31, 6.27, 26.32], [0.03, 2.13, 27.2], [-0.09, 2.2, 29.27], [-6.26, 4.15, 30.14], [0.01, 6.24, 6.65], [2.08, 4.16, 6.99], [-6.24, 8.32, 8.97], [0.0, 4.16, 9.7], [2.08, 6.24, 9.71], [0.0, 6.24, 10.43], [0.0, 6.24, 12.42], [2.08, 4.16, 12.6], [0.0, 6.24, 15.14], [2.08, 4.16, 15.33], [2.08, 4.16, 17.32], [0.0, 4.16, 18.05], [2.08, 6.24, 18.05], [0.0, 6.24, 18.79], [0.0, 6.24, 20.78], [2.08, 4.16, 20.96], [0.0, 6.24, 23.51], [2.08, 4.16, 23.69], [2.06, 4.19, 25.67], [-0.02, 4.18, 26.48], [2.03, 6.26, 26.47], [-0.01, 6.23, 27.27], [-0.05, 6.22, 29.4], [-5.98, 8.23, 29.52], [-4.16, 2.08, 6.65], [2.08, 8.32, 6.99], [2.08, 8.32, 8.97], [0.0, 8.32, 9.7], [-2.08, 2.08, 9.71], [0.0, 10.41, 10.43], [-4.16, 2.08, 12.42], [2.08, 8.33, 12.6], [-4.16, 2.08, 15.14], [2.08, 8.33, 15.33], [2.08, 8.33, 17.32], [0.0, 8.33, 18.05], [-2.08, 2.08, 18.05], [-4.16, 2.08, 18.79], [-4.16, 2.08, 20.78], [2.08, 8.33, 20.96], [-4.16, 2.08, 23.51], [2.08, 8.33, 23.69], [2.08, 8.33, 25.68], [0.01, 8.3, 26.5], [-2.09, 2.08, 26.49], [-0.04, 10.35, 27.2], [0.07, 10.26, 29.28], [2.41, 8.19, 29.0], [-2.21, 3.45, 45.23], [2.21, 9.04, 45.24], [0.05, 10.12, 44.57], [-0.06, 2.37, 44.57], [3.76, 8.26, 43.65], [-3.77, 4.22, 43.64], [-2.09, 2.08, 42.97], [1.03, 8.32, 42.97], [-6.25, 4.16, 43.16], [-3.12, 10.4, 43.16], [-0.76, 10.52, 42.24], [0.76, 1.96, 42.24], [2.93, 8.68, 41.4], [-2.94, 3.81, 41.4], [-3.21, 11.74, 40.95], [-5.13, 4.9, 40.95], [-0.93, 2.8, 40.38], [0.92, 9.68, 40.38], [-7.1, 5.88, 39.85], [-1.24, 10.76, 39.85], [-3.44, 4.05, 39.0], [3.43, 8.43, 39.0], [-3.13, 10.4, 38.31], [-6.25, 4.16, 38.31], [1.04, 8.32, 38.31], [-2.09, 2.08, 38.3], [0.31, 2.18, 37.61], [-0.32, 10.3, 37.61], [-4.36, 4.51, 36.73], [-3.98, 12.13, 36.73], [-2.18, 3.44, 36.21], [2.17, 9.04, 36.21], [-2.03, 11.13, 35.64], [-6.31, 5.51, 35.63], [0.17, 10.08, 35.21], [-0.17, 2.41, 35.21], [3.88, 8.19, 34.32], [-3.89, 4.3, 34.31], [-2.09, 2.08, 33.68], [1.03, 8.33, 33.7], [-6.25, 4.16, 33.46], [-3.12, 10.41, 33.34], [-0.64, 10.49, 32.96], [2.72, 6.17, 32.94], [2.88, 8.66, 32.07], [-0.93, 8.03, 32.19], [0.98, 6.94, 31.24], [0.72, 9.85, 31.02], [-0.13, 7.61, 45.23], [0.12, 4.88, 45.24], [-2.04, 5.96, 44.57], [2.02, 6.53, 44.57], [1.68, 4.1, 43.65], [-1.69, 8.38, 43.64], [-0.01, 6.24, 42.97], [-1.05, 4.16, 42.97], [-4.17, 8.32, 43.16], [-5.21, 6.24, 43.16], [-2.84, 6.36, 42.24], [2.84, 6.13, 42.24], [0.85, 4.51, 41.4], [-0.86, 7.97, 41.4], [-5.29, 7.58, 40.95], [-3.05, 9.06, 40.95], [1.15, 6.97, 40.38], [-1.16, 5.52, 40.38], [-5.02, 10.05, 39.85], [-3.32, 6.59, 39.85], [-1.36, 8.22, 39.0], [1.35, 4.26, 39.0], [-5.21, 6.24, 38.31], [-4.17, 8.32, 38.31], [-1.05, 4.16, 38.31], [-0.01, 6.24, 38.3], [2.39, 6.34, 37.61], [-2.4, 6.13, 37.61], [-2.29, 8.67, 36.75], [-6.05, 7.97, 36.75], [-0.11, 7.6, 36.22], [0.1, 4.88, 36.21], [-4.11, 6.99, 35.6], [-4.23, 9.65, 35.6], [-1.93, 5.9, 35.2], [1.91, 6.58, 35.2], [1.83, 4.03, 34.37], [-1.84, 8.45, 34.37], [-0.0, 6.24, 33.69], [-1.04, 4.16, 33.7], [-4.16, 8.32, 33.33], [-5.21, 6.24, 33.34], [-2.72, 6.31, 32.93], [0.63, 1.99, 32.96], [0.91, 4.45, 32.19], [-2.88, 3.83, 32.06], [-0.72, 2.63, 31.01], [-0.9, 5.58, 31.11]], "largest_force_eV_per_A": 0.267}, "notes_on_the_results": {"warnings": ["The Fermi level has reached r²SCAN's own conduction band, whose carriers hold it back, so the barriers are less sure. The edges are read just behind the relaxed atoms.", "Relaxation hadn't settled in the joined cell (0.27 eV/Å)."]}, "run_times": ["structure search with the learned potential PET-MAD and D3 (216 atoms): 331 s on 16 vCPUs (Intel Xeon).", "r²SCAN+rVV10 potentials and edges of a bulk crystal in our DFT code (8 atoms): 4 s on 16 vCPUs (AMD EPYC).", "HSE06 band edges of a bulk crystal in our DFT code (8 atoms): 23 s on 16 vCPUs (AMD EPYC).", "r²SCAN+rVV10 relaxation of a slab in our DFT code, 4 runs (216 atoms): 4,635 to 12,407 s each on 16 vCPUs (AMD EPYC, Intel Xeon).", "r²SCAN+rVV10 single point of a slab in our DFT code, 2 runs (216 atoms): 1,984 to 2,108 s each on 60 vCPUs (Intel Xeon).", "r²SCAN+rVV10 relaxation of a slab in our DFT code, 5 runs (96 to 216 atoms): 60 to 1,556 s each on 16 vCPUs (AMD EPYC, Intel Xeon).", "r²SCAN+rVV10 single point of a slab in our DFT code, 4 runs (96 to 120 atoms): 63 to 183 s each on 16 vCPUs (AMD EPYC).", "r²SCAN+rVV10 single point of a slab in our DFT code (216 atoms): 442 s on 60 vCPUs (Intel Xeon)."]}